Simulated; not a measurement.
{"what": "One Ar atom of 50 eV hits a rearranged form of amorphous Si₃N₄ with NH₂ and NH, along the normal, as an ion from a plasma would", "aimed_at": "point 1 of an evenly scattered sequence", "series": "Other records change one of the energy, the projectile, the angle, the aim and the surface.", "method": "Born–Oppenheimer dynamics on r²SCAN forces from plane-wave PAW DFT in VASP, at a cutoff of 400 eV, with the PAW files Si_GW, N_GW_new, H_GW and Ar_GW, the Γ point, Gaussian smearing of 0.08 eV and no dipole correction. Our script moved the atoms by velocity Verlet, with a varying time step. The slab was relaxed in r²SCAN, to forces of 0.04 eV/Å, and starts at rest, with no thermal or zero-point motion. The Ar arrives as a neutral atom with 50 eV far from the surface, and stands for an ion that has been neutralised on its way in. The atoms at the slab's back are on weak springs, with friction and a mass of at least 16 daltons, so that they take up the shock as a deep solid would. Atoms over 6.1 Å to the side of the first contact have a weaker friction, which takes up what would have spread sideways, unless the projectile has touched them or they're off their sites. Spin-polarised states are tried as atoms come loose. They're also tried every 70 steps while a bond is broken. If a trial's state is lower, and the atom or group that gains the moment is loose, that gets the difference back as motion, having been pulled back by too high a state. Otherwise the difference is lost. Whatever comes clear of the slab is taken out of the cell, and its energy is corrected for the rest of its way by calculating it and the slab apart. The run ends 60 fs after the last atom had 1 eV or was on its way out, or at a limit of time or steps. It goes on for up to 510 fs after the hardest collision while a halogen, or a projectile heavier than He, is driven in and most of the energy is potential, since it may then rebound. If a bond has changed, an atom other than H is over 2 Å from its place, or the slab has gained or lost an atom, it's then relaxed with its back held, which is a sudden quench.", "surface": "The slab was cut from a glass that learned NEP potentials quenched from the melt, and that r²SCAN+rVV10 relaxed to zero stress. Its lower part is held, and the cut bonds there are capped with H. The learned PET-MAD-S 1.6 annealed both the glass and the slab's top, and r²SCAN+rVV10 then chose among several forms. This is one patch of 1.2 nm² of one glass, whose sites differ from each other and from other patches'. Its top has tetrahedra that share an edge, which may be unusually reactive. All that, and any count in its name, describes the surface as it was first made. A further search with nothing added, on learned potentials and then in DFT, found a rearranged form, which is the start here. Its energy against the first, in eV a cell, is -0.89 in r²SCAN+rVV10, -1.07 in RPBE and -0.80 in rev-vdW-DF2. Back bonds broken: 3 Si–N. New ones: 2 Si–N. It has 2 more NH and 1 fewer NH₂. Pairs of tetrahedra that share an edge, which may be unusually reactive: 6, against 5 at first. A real surface needn't have this form. For this impact it was repeated sideways, to 2 times the area. The cell is Si₆₂N₉₂H₅₆, over 233 Å², and 10.2 Å thick. Here only 54 atoms count as its back, and the rest are free.", "known_errors": "This is one trajectory, and no yield or mean. The first collision changes smoothly with the aim and the energy, but what leaves and what damage stays can change wholly with a shift of a few tenths of an Å, as a real surface's vibrations would bring. The surface is undamaged, where one under a plasma is soon disordered. The electrons stay in their ground state, so an ion's neutralisation energy and any heating of the electrons are left out. Along the part of its path that lies no more than 1 Å outside the slab, Lindhard and Scharff's formula puts the projectile's loss to them at 4.1 eV (8% of its energy), which is only a rough guide for so slow an atom, and ignores the slab's gap, which should lessen it. The usual cells' sizes and frictions were tested with the learned potential NEP89 and a ZBL repulsion, on 780 impacts of Ar at 25 to 75 eV on 13 surfaces, against cells of about 800 to 1,500 atoms, which for the amorphous ones were wider but no deeper. The projectile's fate was the same in 97%, and the energy that it kept differed by a mean 0.4% of the impact's. Where either cell lost an atom off its top, both lost as many in about 70%. The counts of broken bonds differed by 28% of their mean. This sort of impact hasn't been checked against measurements.", "depths": "Depths count down from the host's top, which is the highest atom of its own elements in the slab at rest, outside any loose molecule, and are negative above that. Bonds are judged by distance.", "first_atoms_near_the_line_of_flight_in_r²SCAN": [{"atom": "N", "depth_Å": 4.2, "off_the_line_by_Å": 1.12, "bonded_to": "3 Si", "its_shortest_bond_Å": 1.69, "Bader_charge_e": -2.3}, {"atom": "Si", "depth_Å": 5.21, "off_the_line_by_Å": 0.41, "bonded_to": "4 N", "its_shortest_bond_Å": 1.74, "Bader_charge_e": 3.04}, {"atom": "N", "depth_Å": 4.34, "off_the_line_by_Å": 1.95, "bonded_to": "3 Si", "its_shortest_bond_Å": 1.72, "Bader_charge_e": -2.29}, {"atom": "N", "depth_Å": 5.55, "off_the_line_by_Å": 1.71, "bonded_to": "3 Si", "its_shortest_bond_Å": 1.75, "Bader_charge_e": -2.29}], "outcome_in_r²SCAN": "The Ar is reflected, and keeps 2.74 eV (5.5% of its energy). Nothing else leaves within 451 fs. No bond is left broken or new.", "the_trajectory_in_r²SCAN": {"fs": 451, "steps": 319, "the_projectile's_greatest_depth_Å": 4.55, "its_closest_approaches_Å": {"H": 1.85, "N": 1.65, "Si": 1.48}, "falls_to_a_lower_electronic_state": ["0.04 eV at 80 fs"], "what_came_clear": [{"what": "Ar", "through": "the top", "clear_after_fs": 391, "kinetic_energy_far_away_eV": 2.74, "degrees_from_the_normal": 31, "turned_by_degrees": 149, "cost_of_the_rest_of_its_way_when_taken_out_eV": 0.01}], "greatest_kinetic_energy_of_one_of_the_slab's_atoms_eV": {"Si": {"in_the_trajectory": 9.11, "from_a_head-on_collision_of_two_free_atoms": 48.48}, "N": {"in_the_trajectory": 9.17, "from_a_head-on_collision_of_two_free_atoms": 38.44}, "H": {"in_the_trajectory": 0.46, "from_a_head-on_collision_of_two_free_atoms": 4.8, "note": "This leaves out the H atoms at the slab's back, which were given a mass of 16 daltons."}}, "where_the_energy_is_at_the_end_eV": {"the_motion_of_all_that_left": 2.74, "the_motion_of_all_that_stayed": 6.93, "potential_energy": 6.26, "taken_up_by_friction": 34.91, "lost_in_changes_of_electronic_state": 0.04, "lost_by_the_total's_error": -0.87}, "some_steps": {"columns": ["fs", "the projectile's depth, Å", "its kinetic energy, eV", "its nearest atom, Å", "the slab's kinetic energy, eV", "the potential energy, eV"], "rows": [[0.8, -1.05, 50.01, "H 2.98", 0.0, -0.01], [5.0, -0.4, 49.95, "H 2.57", 0.0, 0.06], [9.2, 0.25, 49.74, "H 2.29", 0.01, 0.28], [13.4, 0.9, 49.39, "H 2.20", 0.04, 0.61], [17.6, 1.55, 49.0, "H 2.33", 0.09, 0.99], [21.9, 2.19, 47.65, "N 2.30", 0.12, 2.3], [26.2, 2.84, 42.1, "N 1.82", 0.65, 7.32], [31.0, 3.48, 31.03, "N 1.67", 5.13, 13.92], [36.7, 4.05, 15.92, "Si 1.48", 14.05, 20.15], [59.3, 4.55, 5.31, "N 2.22", 15.53, 28.0], [186.7, 3.45, 0.47, "H 2.20", 10.18, 20.83], [312.6, 1.26, 2.53, "H 2.12", 8.41, 11.75], [380.1, -0.84, 2.76, "H 3.10", 8.32, 7.98], [420.6, null, null, null, 7.17, 7.23]]}}, "the_hardest_collision": {"about": "The step with the greatest force on the projectile, before anything had left. Its potential energy counts from the slab at rest and the projectile far away, and is a single point in each method on r²SCAN's structures.", "fs": 36.7, "depth_Å": 4.05, "nearest_atom": "Si", "distance_Å": 1.48, "r²SCAN_force_eV_per_Å": 47.9, "the_projectile's_kinetic_energy_eV": 15.92, "potential_energy_eV": {"r²SCAN": 20.14, "r²SCAN+rVV10": 19.91, "PBEsol": 19.16, "RPBE": 20.92}, "the_methods'_spread": "1.76 eV, which is 4% of the impact's energy"}, "starting_structure": {"about": "36 atoms at and beneath the first contact, relaxed in r²SCAN. All places are in Cartesian Å, with x and y from the aim, and z from the host's top. The line of flight crosses x = y = 0 at z = 2.73.", "cell": [[-10.136, 10.854, 0.0], [-11.321, -10.854, 0.0], [0.0, 0.0, 24.2]], "r²SCAN_gap_on_these_k-points_eV": 4.22, "atoms": ["H 2.81 3.44 0.73", "H -4.10 -1.17 -0.88", "H 0.13 2.11 -1.05", "H 3.26 -2.44 -1.13", "H 2.00 -3.48 -1.36", "N 1.08 2.17 -1.40", "N -4.95 -1.18 -1.43", "Si 2.14 3.57 -1.51", "N 2.59 -2.79 -1.81", "H 0.64 -5.15 -2.11", "H 2.24 -0.89 -2.41", "H -0.08 3.54 -2.60", "N 3.00 2.65 -2.66", "N -1.04 3.28 -2.77", "Si 1.78 1.47 -2.84", "N 2.47 -0.06 -2.98", "H -0.92 -2.07 -3.08", "Si 3.33 -3.29 -3.30", "N -3.11 1.97 -3.31", "N 4.36 -1.90 -3.72", "Si -2.58 -3.54 -3.79", "Si -1.45 1.96 -3.83", "N -1.50 -2.26 -3.88", "Si 3.82 -0.27 -4.04", "N -3.81 -0.68 -4.13", "N -1.09 0.29 -4.20", "N 1.95 -3.86 -4.32", "N 0.97 1.69 -4.34", "Si -4.18 1.04 -4.34", "Si -2.19 -0.91 -4.63", "Si 0.33 0.25 -5.21", "Si 0.52 3.04 -5.36", "N -1.15 2.70 -5.42", "N 1.17 -1.24 -5.55", "Si 1.42 -2.96 -5.74", "N 0.00 0.63 -6.90"]}, "run_times": ["r²SCAN relaxation in VASP (210 atoms): 3,428 s on 32 vCPUs (Intel Xeon).", "single points of a free atom or molecule in VASP, in several spin states (r²SCAN) (1 atoms): 32 s on 16 vCPUs (AMD EPYC).", "a leg of a r²SCAN trajectory in VASP, 5 runs (211 atoms): 1,457 to 7,388 s each on 32 vCPUs (AMD EPYC, Intel Xeon).", "single points in VASP (r²SCAN, r²SCAN+rVV10, PBEsol, RPBE), 2 runs (210 to 211 atoms): 425 to 653 s each on 32 vCPUs (Intel Xeon).", "single points of a free atom or molecule in VASP, in several spin states (r²SCAN, r²SCAN+rVV10, PBEsol, RPBE) (1 atoms): 54 s on 16 vCPUs (AMD EPYC).", "r²SCAN single point in VASP, with Bader's charges by critic2 (210 atoms): 296 s on 32 vCPUs (AMD EPYC)."]}